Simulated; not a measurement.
{"property": "local vibrational modes of a defect", "host": "4H-SiC", "formula": "SiC", "defect": "P on a site of C paired with Si on a site of C", "symbol": "P_C–Si_C", "charge": "+1", "space_group_of_the_host": "P6_3mc", "series": ["Local modes of Si on a site of C paired with another defect, in 4H-SiC", "Local modes of P_C–Si_C in 4H-SiC, by charge", "Local modes of P_C–Si_C(+1) across hosts"], "method": "Every value is calculated by DFT, and not measured, in the plane-wave PAW program VASP 6.6.1, and is in the meta-GGA r²SCAN unless it's under another method's name. The cell has 96 sites, on the lattice of r²SCAN in our DFT code, with one mean-value k-point, a cutoff of 500 eV and the PAW files C_GW_new, P_GW and Si. Its charge has a uniform background, and its forces no correction for that. Each run began with a rough one in PBEsol, from neutral atoms, whose mismatch in charge can set off a BRMIX warning there. The form and spin that it starts from were the lowest at this charge in HSE06, in a search of many sites, shapes and spins in our DFT code, on an earlier build, in which this charge is stable for some Fermi levels. That leaves out states whose carrier spreads into the host's bands. Such a search misses a lower form in about 4% of cases. r²SCAN relaxed that start, and moved the light atom (Si#1) by ±0.02 Å along three axes. The other force constants began as the perfect supercell's in r²SCAN, with guessed springs for new bonds. Those that a local mode needs were then calculated, by further moves along it, until at least 95% of it lay along calculated moves. That analysis is by our own code. To compare methods, the screened hybrid HSE06 and the GGAs PBEsol and RPBE were each set to relax the defect in that cell, and to move it there along the highest of those modes, up to three (only the highest of a degenerate set), allowing for a small change in their shape. All keep that one lattice. Each method's own would change its values. There is no dispersion term, spin–orbit coupling, temperature or zero-point expansion of the lattice.", "lab_check": "For modes of heavier atoms, r²SCAN passed a check against 45 measured lines in semiconductors, with none in an oxide. It found no mode for one. Its harmonic values of the rest were 2.0% off on average and 9% at worst, and its changes between defects in one host were 8% off, with the right sign in 269 of the 270 that were over 3%. HSE06 was about 2% off, and PBEsol and RPBE 3 to 4% too low. Over both H and heavier atoms, 45 isotope shifts were 4.6% off. Most of the measured lines were read in abstracts, reviews and tables, and no mode in a gap of the host's bands was among them.", "known_error": "In 95 defects in oxides, nitrides and other crystals with wide gaps, a cell of about twice this size changed local modes by 0.5% on average and 2.6% at most, but for one that relaxed otherwise. A 2×2×2 k-mesh changed those of about 120 defects by 0.2% on average and 3% at most. Harder PAW files at 950 eV changed 115 defects' modes by 0.5% on average and 7% at most. Moving every atom changed three defects' by at most 0.2%. A mode near a band's edge can count as local in one cell and not in another, and one can be missed if it's weakly localised, above all in a gap, or if it lies mostly on a displaced neighbour. Under 1,000 cm⁻¹ HSE06's values, which come from its forces, are now and then rough. ", "definitions": "A local mode here lies outside the perfect crystal's phonon bands (over 1% above their top, or in a gap and 2.5% clear of them), and has at least 30% of its kinetic energy on the light atoms and their neighbours. The defect's other atoms may have modes of their own, which are given apart, and only where they were calculated and lie over 2% above the bands. The point group is that of the atoms within about 3 Å of the defect, to 0.05 Å. Modes that it makes degenerate are given as one, at their mean, since the cell's shape and its k-points can split them, and can lower the point group too. Wavenumbers are harmonic unless they're called anharmonic, and are for each element's commonest isotope. Whether a mode shows in infrared absorption or Raman scattering isn't calculated. A light atom's force constants and own wavenumbers are with every other atom held, along its three principal axes, and aren't lines of a spectrum. Its quartiles are those of the wavenumbers among which its kinetic energy along that axis is shared once all atoms move. Inside the host's bands these are rough, since they rest mostly on the perfect crystal's force constants, and are no sharp lines. A small v is a vacancy.", "structure_in_r²SCAN": {"shape": "One P lies on a 4-fold site of C, with 4 Si at 2.13 to 2.15 Å. One Si lies on a 4-fold site of C, with 4 Si at 2.14 to 2.15 Å. Those two atoms are 3.10 Å apart.", "point_group": "Cs", "atoms_Å": {"Si#1": "0.000 0.000 0.000", "Si#2": "0.001 0.308 -2.115", "Si#3": "-1.764 -1.000 0.701", "Si#4": "1.765 -0.998 0.701", "Si#5": "0.002 2.029 0.706", "P#6": "0.000 -1.776 -2.547"}, "largest_force_left_eV/Å": 0.004}, "electrons_in_r²SCAN": {"net_spin_μB": 0, "least_gap_within_one_spin_at_the_k_point_eV": 2.54, "energies_of_other_net_spins_above_it_unrelaxed_eV": {"2 μB": 2.53}}, "top_of_the_host's_phonon_bands_in_r²SCAN": "956 cm⁻¹, from the force constants of a perfect cell of 160 sites. Those lack the long-range field of the longest longitudinal optical waves, which may lie higher, or in a gap. Without that field a gap among the optical bands can also close, and a mode in it then isn't listed.", "local_modes": [{"r²SCAN_wavenumber_cm⁻¹": 689, "degeneracy": 1, "lies": "in the gap between the host's phonon bands, from 627 to 740 cm⁻¹", "shares_of_its_kinetic_energy": {"Si#1": 0.47, "Si#2": 0.14, "Si#4": 0.1, "Si#3": 0.09, "Si#5": 0.05}, "moves_for_a_longest_of_1": {"Si#1": "0.02 -0.72 0.70", "Si#2": "0.00 0.04 -0.55", "Si#3": "0.34 0.23 -0.16", "Si#4": "-0.36 0.23 -0.17", "Si#5": "0.00 0.30 0.08"}, "changes_of_bonds_with_those_moves": {"Si#1–Si#2": 1.34, "Si#1–Si#3": -0.98, "Si#1–Si#4": -1.03, "Si#1–Si#5": 0.76}, "direction_of_Si#1's_move": "46° from the c axis", "isotopes_in_r²SCAN": [{"change": "³⁰Si in place of ²⁸Si at Si#1", "wavenumber_cm⁻¹": 678, "shift_cm⁻¹": -10.8}], "by_method_cm⁻¹": {"r²SCAN": 689, "HSE06": 687, "PBEsol": 668, "RPBE": 676}, "methods'_range_as_%_of_their_mean": 3.0}, {"r²SCAN_wavenumber_cm⁻¹": 678, "degeneracy": 1, "lies": "in the gap between the host's phonon bands, from 627 to 740 cm⁻¹", "shares_of_its_kinetic_energy": {"Si#1": 0.45, "Si#3": 0.21, "Si#4": 0.2}, "moves_for_a_longest_of_1": {"Si#1": "1.00 0.05 0.02", "Si#3": "-0.57 -0.32 0.22", "Si#4": "-0.56 0.30 -0.21", "Si#5": "-0.03 -0.04 -0.02"}, "changes_of_bonds_with_those_moves": {"Si#1–Si#3": 1.52, "Si#1–Si#4": -1.48}, "direction_of_Si#1's_move": "89° from the c axis", "isotopes_in_r²SCAN": [{"change": "³⁰Si in place of ²⁸Si at Si#1", "wavenumber_cm⁻¹": 668, "shift_cm⁻¹": -10.2}], "by_method_cm⁻¹": {"r²SCAN": 678, "HSE06": 678, "PBEsol": 658, "RPBE": 667}, "methods'_range_as_%_of_their_mean": 3.0}, {"r²SCAN_wavenumber_cm⁻¹": 658, "degeneracy": 1, "lies": "in the gap between the host's phonon bands, from 627 to 740 cm⁻¹", "motion": "It mainly stretches Si#5–Si#1.", "shares_of_its_kinetic_energy": {"Si#1": 0.38, "Si#5": 0.31, "Si#2": 0.09}, "moves_for_a_longest_of_1": {"Si#1": "0.05 -0.71 -0.70", "Si#2": "0.00 -0.08 0.49", "Si#4": "-0.07 0.03 -0.04", "Si#5": "0.00 0.85 0.31"}, "changes_of_bonds_with_those_moves": {"Si#1–Si#2": -1.09, "Si#1–Si#4": -0.22, "Si#1–Si#5": 1.81}, "direction_of_Si#1's_move": "45° from the c axis", "isotopes_in_r²SCAN": [{"change": "³⁰Si in place of ²⁸Si at Si#1", "wavenumber_cm⁻¹": 650, "shift_cm⁻¹": -8.0}, {"change": "³⁰Si in place of ²⁸Si at Si#5", "wavenumber_cm⁻¹": 652, "shift_cm⁻¹": -6.8}], "by_method_cm⁻¹": {"r²SCAN": 658, "HSE06": 659, "PBEsol": 637, "RPBE": 644}, "methods'_range_as_%_of_their_mean": 3.4}], "light_atoms_in_r²SCAN": [{"atom": "Si#1", "neighbours_Å": {"Si#2": 2.138, "Si#3": 2.145, "Si#4": 2.146, "Si#5": 2.148}, "principal_axes": [{"axis": "0.01 -0.65 0.76", "force_constant_eV/Å²": 30.3, "own_wavenumber_cm⁻¹": 543, "quartiles_cm⁻¹": [220, 690, 690]}, {"axis": "1.00 0.04 0.02", "force_constant_eV/Å²": 28.1, "own_wavenumber_cm⁻¹": 523, "quartiles_cm⁻¹": [240, 520, 680]}, {"axis": "-0.04 0.76 0.64", "force_constant_eV/Å²": 25.2, "own_wavenumber_cm⁻¹": 495, "quartiles_cm⁻¹": [240, 470, 660]}]}], "bonds_by_method_Å": {"mean from Si#1 to Si#2, Si#3, Si#4 and Si#5": {"r²SCAN": 2.144, "HSE06": 2.147, "PBEsol": 2.153, "RPBE": 2.15}}, "host_crystal": {"primitive_cell_Å": ["3.0779 0.0000 0.0000", "-1.5390 2.6655 0.0000", "0.0000 0.0000 10.0772"], "supercell_matrices": {"96 sites": [[4, 2, 0], [-2, 2, 0], [1, 2, 1]]}}, "run_times": ["r²SCAN relaxation, force constants and local modes, in VASP, in the small cell (96 atoms): 887 s on 16 vCPUs (AMD EPYC).", "HSE06 relaxation and displacements, in VASP, in the small cell (96 atoms): 1,153 s on 32 vCPUs (AMD EPYC).", "PBEsol relaxation and displacements, in VASP, in the small cell (96 atoms): 231 s on 16 vCPUs (AMD EPYC).", "RPBE relaxation and displacements, in VASP, in the small cell (96 atoms): 276 s on 16 vCPUs (Intel Xeon).", "r²SCAN single point at another spin, in VASP, in the small cell (96 atoms): 106 s on 16 vCPUs (AMD EPYC)."]}